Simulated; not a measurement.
{"formula": "Rb4Zr6BCl18", "space_group": "C2/m", "property": "magnetic ground state among collinear orders", "method": {"name": "r²SCAN+rVV10", "program": "dft", "known_error": "On insulators without a U in our tests, it told rightly whether a magnet has a net moment or is an antiferromagnet in 124 of 135, missed measured ordered moments by 0.4 μB on average, and gave an order to 9 of 22 that really have none. Its competing phases and elements may have used any of our builds. Put on one zero, their energies agreed within 0.13 meV per atom in nine of ten, but about one magnetic run in fifty ended in another state."}, "notes": ["The moments are spins alone, and a site's is that within a sphere whose radius is about 0.4 of its atom's shortest bond.", "A label such as Zr1 counts that element's sites, in the structure's order."], "caution": "Some of these results are doubtful; see the notes after them.", "structure": {"cell": {"a": 10.712, "b": 16.841, "c": 9.7, "beta": 116.08}, "sites": [["Rb", "8j", 0.0974, 0.3407, 0.315], ["Zr", "4i", 0.1171, 0, 0.8438], ["Zr", "8j", 0.1484, 0.0993, 0.1531], ["B", "2a", 0, 0, 0], ["Cl", "4g", 0, 0.2164, 0], ["Cl", "4i", 0.2505, 0, 0.681], ["Cl", "4i", 0.3283, 0, 0.334], ["Cl", "8j", 0.0364, 0.1076, 0.3346], ["Cl", "8j", 0.1846, 0.2915, 0.6713], ["Cl", "8j", 0.2071, 0.3927, 0.9984]], "relaxed_in": "r²SCAN+rVV10", "starting_structure": "a guess, made by putting other elements into another crystal's structure, and relaxing or resizing it with learned potentials"}, "values": {"magnetic_order": "ferromagnetic", "kind_of_order_is_decided_in_this_method": false, "net_moment_μB_per_formula_unit": 1.0, "magnetisation_T": 0.015, "site_moments_μB": {"Zr1": 0.11, "Zr2": 0.05, "B": -0.04}, "list_of_orders": [{"order": "parallel spins", "energy_meV_per_magnetic_atom": 0}, {"order": "no moments", "energy_meV_per_magnetic_atom": 66}]}, "ground_state": {"method": "r²SCAN+rVV10", "program": "dft", "energy_above_hull_meV_per_atom": 12}, "notes_on_the_results": {"notes": ["No state with opposed spins was obtained to compare with parallel ones, so the kind of order isn't decided.", "By their coarse meshes of k-points, the list's energies can be several meV off.", "This is the lowest state found from three collinear starts. The list's distances and energies, per magnetic atom, are from rougher runs with fewer k-points, on the structure relaxed from parallel spins. With the full k-points, and relaxed only where that promised a gain, the best other state lies 66 meV per magnetic atom higher. Most of the moment lies outside the spheres of the atoms that count as magnetic, so these energies aren't couplings between those atoms' spins. The atoms that count as magnetic here are 1/3 of the Zr.", "In r²SCAN+rVV10, a gap as narrow as this crystal's is often half the real one, or less."]}}